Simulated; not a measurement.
{"series": "Paramagnetic pairs with O on a site of N in orthorhombic Si₂N₂O, at the charge -1", "what_changes": "its partner (a small v is a vacancy)", "about": "These values are gathered from the members' own records, and the series may have further members that aren't given here. A pair of members is compared in the methods that have both. The methods disagree on it if two put it in opposite orders, each by more than any stated margin, and it's otherwise too close to tell if one is within that margin. Signs are counted likewise. A percentage is null where the mean size is within the margin. Agreement between methods doesn't show that they're right.", "quantities": [{"quantity": "the principal hyperfine coupling of ¹⁴N, for the shell and along the axis where it's largest in HSE06, in MHz", "methods_and_checks": ["These are calculated by DFT in VASP, in HSE06, a dielectric-dependent PBE0, r²SCAN and PBEsol, all at HSE06's static structure, with no spin–orbit coupling. Even in the hybrids, a small isotropic part can be off by tens of per cent or more for that reason, as each record's tests on radicals show. Each cell has one k-point. For the same spin density a coupling goes as 1/S. Against measured couplings, HSE06's median error in size was 7% for nuclei other than transition-metal guests' own, which passed our check, and 39% for those, which missed it: d³ and d⁵ ions were too small, and the d⁷ and d⁸ ions of Co, Ni and Cu too large."], "members": [{"member": "Al_Si, S = 1/2", "note": "never the lowest charge", "HSE06": 32.9, "DD-PBE0": 32.9, "r²SCAN": 34.8, "PBEsol": 32.8}, {"member": "B_Si, S = 1/2", "note": "never the lowest charge", "HSE06": 55.9, "DD-PBE0": 55.6, "r²SCAN": 60.4, "PBEsol": 56.0}, {"member": "H_i, S = 1/2", "note": "never the lowest charge", "HSE06": 61.9, "DD-PBE0": 62.3, "r²SCAN": 64.8, "PBEsol": 60.6}, {"member": "N_O, S = 1/2", "note": "never the lowest charge", "HSE06": 31.2, "DD-PBE0": 31.2, "r²SCAN": 33.1, "PBEsol": 31.1}, {"member": "v_N, S = 1/2", "HSE06": 67.7, "DD-PBE0": 67.8, "r²SCAN": 69.3, "PBEsol": 65.8}], "agreement": {"margin": 1.0, "all methods": {"on_each_member's_sign": {"agree": 5, "disagree": 0}, "on_each_pair's_order": {"agree": 10, "disagree": 0}}, "DD-PBE0 against HSE06": {"on_each_member's_sign": {"agree": 5, "disagree": 0}, "on_each_pair's_order": {"agree": 10, "disagree": 0}, "mean_difference": 0.04, "mean_absolute_difference_as_percent_of_the_mean_size": 0.3, "mean_absolute_difference_in_changes_between_members_as_percent_of_their_mean_size": 1.5}, "r²SCAN against HSE06": {"on_each_member's_sign": {"agree": 5, "disagree": 0}, "on_each_pair's_order": {"agree": 10, "disagree": 0}, "mean_difference": 2.56, "mean_absolute_difference_as_percent_of_the_mean_size": 5.1, "mean_absolute_difference_in_changes_between_members_as_percent_of_their_mean_size": 6.7}, "PBEsol against HSE06": {"on_each_member's_sign": {"agree": 5, "disagree": 0}, "on_each_pair's_order": {"agree": 10, "disagree": 0}, "mean_difference": -0.66, "mean_absolute_difference_as_percent_of_the_mean_size": 1.4, "mean_absolute_difference_in_changes_between_members_as_percent_of_their_mean_size": 5.1}}}, {"quantity": "the principal hyperfine coupling of ¹⁷O, for the shell and along the axis where it's largest in HSE06, in MHz", "methods_and_checks": ["These are calculated by DFT in VASP, in HSE06, a dielectric-dependent PBE0, r²SCAN and PBEsol, all at HSE06's static structure, with no spin–orbit coupling. Even in the hybrids, a small isotropic part can be off by tens of per cent or more for that reason, as each record's tests on radicals show. Each cell has one k-point. For the same spin density a coupling goes as 1/S. Against measured couplings, HSE06's median error in size was 7% for nuclei other than transition-metal guests' own, which passed our check, and 39% for those, which missed it: d³ and d⁵ ions were too small, and the d⁷ and d⁸ ions of Co, Ni and Cu too large."], "members": [{"member": "Al_Si, S = 1/2", "note": "never the lowest charge", "HSE06": -67.7, "DD-PBE0": -68.6, "r²SCAN": -73.0, "PBEsol": -64.3}, {"member": "B_Si, S = 1/2", "note": "never the lowest charge", "HSE06": -68.0, "DD-PBE0": -68.4, "r²SCAN": -73.4, "PBEsol": -68.5}, {"member": "H_i, S = 1/2", "note": "never the lowest charge", "HSE06": -158.0, "DD-PBE0": -161.0, "r²SCAN": -165.0, "PBEsol": -142.0}, {"member": "N_O, S = 1/2", "note": "never the lowest charge", "HSE06": -65.4, "DD-PBE0": -66.3, "r²SCAN": -70.6, "PBEsol": -61.4}, {"member": "v_N, S = 1/2", "HSE06": -31.7, "DD-PBE0": -31.7, "r²SCAN": -31.1, "PBEsol": -31.4}], "agreement": {"margin": 1.0, "all methods": {"on_each_member's_sign": {"agree": 5, "disagree": 0}, "on_each_pair's_order": {"agree": 9, "disagree": 0, "too_close_to_tell": 1}}, "DD-PBE0 against HSE06": {"on_each_member's_sign": {"agree": 5, "disagree": 0}, "on_each_pair's_order": {"agree": 9, "disagree": 0, "too_close_to_tell": 1}, "mean_difference": -1.04, "mean_absolute_difference_as_percent_of_the_mean_size": 1.3, "mean_absolute_difference_in_changes_between_members_as_percent_of_their_mean_size": 2.5}, "r²SCAN against HSE06": {"on_each_member's_sign": {"agree": 5, "disagree": 0}, "on_each_pair's_order": {"agree": 9, "disagree": 0, "too_close_to_tell": 1}, "mean_difference": -4.46, "mean_absolute_difference_as_percent_of_the_mean_size": 6.0, "mean_absolute_difference_in_changes_between_members_as_percent_of_their_mean_size": 6.0}, "PBEsol against HSE06": {"on_each_member's_sign": {"agree": 5, "disagree": 0}, "on_each_pair's_order": {"agree": 9, "disagree": 0, "too_close_to_tell": 1}, "mean_difference": 4.64, "mean_absolute_difference_as_percent_of_the_mean_size": 6.2, "mean_absolute_difference_in_changes_between_members_as_percent_of_their_mean_size": 14.4}}}, {"quantity": "the principal hyperfine coupling of ²⁹Si, for the shell and along the axis where it's largest in HSE06, in MHz", "methods_and_checks": ["These are calculated by DFT in VASP, in HSE06, a dielectric-dependent PBE0, r²SCAN and PBEsol, all at HSE06's static structure, with no spin–orbit coupling. Even in the hybrids, a small isotropic part can be off by tens of per cent or more for that reason, as each record's tests on radicals show. Each cell has one k-point. For the same spin density a coupling goes as 1/S. Against measured couplings, HSE06's median error in size was 7% for nuclei other than transition-metal guests' own, which passed our check, and 39% for those, which missed it: d³ and d⁵ ions were too small, and the d⁷ and d⁸ ions of Co, Ni and Cu too large."], "members": [{"member": "Al_Si, S = 1/2", "note": "never the lowest charge", "HSE06": -1036.0, "DD-PBE0": -1043.0, "r²SCAN": -1051.0, "PBEsol": -992.0}, {"member": "B_Si, S = 1/2", "note": "never the lowest charge", "HSE06": -192.0, "DD-PBE0": -187.0, "r²SCAN": -201.0, "PBEsol": -207.0}, {"member": "H_i, S = 1/2", "note": "never the lowest charge", "HSE06": -520.0, "DD-PBE0": -521.0, "r²SCAN": -523.0, "PBEsol": -512.0}, {"member": "N_O, S = 1/2", "note": "never the lowest charge", "HSE06": -1075.0, "DD-PBE0": -1084.0, "r²SCAN": -1089.0, "PBEsol": -1028.0}, {"member": "v_N, S = 1/2", "HSE06": -511.0, "DD-PBE0": -516.0, "r²SCAN": -488.0, "PBEsol": -472.0}], "agreement": {"margin": 1.0, "all methods": {"on_each_member's_sign": {"agree": 5, "disagree": 0}, "on_each_pair's_order": {"agree": 10, "disagree": 0}}, "DD-PBE0 against HSE06": {"on_each_member's_sign": {"agree": 5, "disagree": 0}, "on_each_pair's_order": {"agree": 10, "disagree": 0}, "mean_difference": -3.4, "mean_absolute_difference_as_percent_of_the_mean_size": 0.8, "mean_absolute_difference_in_changes_between_members_as_percent_of_their_mean_size": 1.5}, "r²SCAN against HSE06": {"on_each_member's_sign": {"agree": 5, "disagree": 0}, "on_each_pair's_order": {"agree": 10, "disagree": 0}, "mean_difference": -3.6, "mean_absolute_difference_as_percent_of_the_mean_size": 1.9, "mean_absolute_difference_in_changes_between_members_as_percent_of_their_mean_size": 3.8}, "PBEsol against HSE06": {"on_each_member's_sign": {"agree": 5, "disagree": 0}, "on_each_pair's_order": {"agree": 10, "disagree": 0}, "mean_difference": 24.6, "mean_absolute_difference_as_percent_of_the_mean_size": 4.6, "mean_absolute_difference_in_changes_between_members_as_percent_of_their_mean_size": 7.0}}}]}